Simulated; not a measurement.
{"material": "Fm-3m LiBr(100) on I4/mcm Ba₃TiS₅(001)", "family": "junctions of semiconductors and insulators", "design": {"substrate": "Ba3TiS5", "film": "LiBr", "fit": 1}, "method": "One abrupt interface between two stoichiometric slabs in vacuum, at 0 K, with the film strained to the substrate. Indices are on the axes of each space group's standard setting. Each crystal was relaxed beforehand in r²SCAN+rVV10 in VASP. The learned potential PET-MAD ranked its faces and endings, and with D3 chose the arrangement, and but for magnetic metals and some other magnets set the film's thinning and inner displacements and each slab's far face, which DFT holds as they are. r²SCAN+rVV10 in our DFT code (PAW, 480 eV, dipole correction) relaxed up to 6 Å on each side of the interface, and the same atoms of each slab alone, for up to three pairs of endings. The values are those of the pair with the highest work of separation less the cost of its two cuts, which is the potential's less what the bare slabs gain in DFT. Band edges are those of the unstrained bulk crystals in HSE06, plus any spin–orbit shift from r²SCAN in VASP, lined up by the atoms' potentials in each slab's middle, and followed to the interface along any field there.", "check_against_measurements": {"summary": "The valence offsets were compared with published measurements on 103 pairs, whatever face was measured, and the conduction offsets on 40, many of them derived from measured gaps. They were 0.91 and 0.93 eV off (root mean square). Half of the valence offsets were within 0.38 eV, but 19 missed by over 1 eV, and the worst by 3.9 eV. Sorted afterwards, those with a face that is said to be made neutral by a partly filled plane, or with a warning of a field, did no better than predicting no change, and those with a gap of over 6 eV were about 1.2 eV off. The work and the dipole are unchecked. About a fifth of the library was added after this comparison: most of its magnets, ordered alloys and semimetals, every crystal of over 24 atoms, and those with Pr, Nd or a noble gas.", "properties": {"valence offset": {"bar": "missed, with a mean error in a change of 0.92 eV, against a bar of 0.35 and 1.76 for predicting no change", "least_change_taken_as_resolved": "0.95 eV"}, "conduction offset": {"bar": "missed, with a mean error in a change of 0.70 eV, against a bar of 0.35 and 1.42 for predicting no change", "least_change_taken_as_resolved": "0.95 eV"}}}, "known_limit": "Our DFT code often warns that a k-mesh, which is shifted off Γ, lacks the crystal's symmetry. For 107 bulk crystals with that warning, the HSE06 gaps were within 0.1 eV of VASP's. Its effect on the slabs is untested.", "warnings": ["Nothing tests how far the two crystals would react in time, or whether this interface could be grown. Other faces, endings or oxygen contents can give very different values."], "caution": "Some of these results are doubtful; see the notes after them.", "substrate": {"formula": "Ba3TiS5", "space_group": "I4/mcm", "lattice_lengths_A": [8.427, 8.427, 13.868], "face": "(001)", "cells_in_the_ending": 1, "outer_planes_before_relaxing": "Ba₂S, S₄ at 2.1 Å (the cut goes through a plane of Ba₄S₂, and leaves it partly filled, with Ba₂S)", "on_the_relaxed_bare_face": "each element's outermost atom lies at a depth of 0.0 Å for S, 0.3 Å for Ba and 3.6 Å for Ti", "hse06_gap_eV": 2.2, "r2scan_rvv10_gap_without_spin_orbit_coupling_eV": 1.65, "spin_orbit_coupling_included": true, "bare_ionisation_energy_eV": 3.76, "bare_electron_affinity_eV": 1.56}, "film": {"formula": "LiBr", "space_group": "Fm-3m", "lattice_lengths_A": [5.442, 5.442, 5.442], "face": "(100)", "cells_in_the_ending": 1, "outer_planes_before_relaxing": "LiBr, LiBr at 2.7 Å", "on_the_relaxed_bare_face": "each element's outermost atom lies at a depth of 0.0 Å for Br and 0.3 Å for Li", "note": "The lattice lengths are the unstrained crystal's, and the bare levels the strained film's.", "hse06_gap_eV": 6.13, "r2scan_rvv10_gap_without_spin_orbit_coupling_eV": 5.91, "spin_orbit_coupling_included": true, "bare_ionisation_energy_eV": 7.15, "bare_electron_affinity_eV": 1.02}, "fit": "5 cells of LiBr(100) on 1 of Ba₃TiS₅(001), with [031] along [100], in 71.0 Å² and 124 atoms; the film is strained by −2.1% and −2.1% in the plane and +1.6% along its normal", "values": {"valence_offset_eV": -3.05, "conduction_offset_eV": 0.88, "work_of_separation_J_per_m2": 0.42, "shortest_distance_across_A": 2.24, "interface_dipole_eV": 0.34, "alignment": "straddling (type I), with the lower conduction edge in Ba₃TiS₅ and the higher valence edge in Ba₃TiS₅"}, "standard_errors": {}, "definitions": {"valence_offset_eV": "The film's valence edge less the substrate's.", "conduction_offset_eV": "The film's conduction edge less the substrate's.", "work_of_separation_J_per_m2": "The energy to part the interface into two relaxed slabs, with the film still strained.", "shortest_distance_across_A": "The shortest distance between an atom of the substrate and one of the film.", "interface_dipole_eV": "How far joining raises the film's levels against the substrate's, from where a common vacuum level puts them."}, "search": ["the learned potential PET-MAD, with D3's dispersion, relaxed 32 placings, and has a work of separation of 0.56 J/m² for this one", "Ba₃TiS₅ ends, before relaxing and in one cell of its face, in Ba₂S, S₄ at 2.1 Å (the cut goes through a plane of Ba₄S₂, and leaves it partly filled, with Ba₂S)", "LiBr ends, before relaxing and in one cell of its face, in LiBr, LiBr at 2.7 Å"], "other_endings": [], "bonding": "shortest distance across 2.24 Å (Li–S, the film's atom first); contacts within 1.17 times their covalent radii and 0.7 Å of both atoms' shortest: Li–S 1.4 per nm² at 2.24 Å, Br–Ba 5.6 per nm² at 3.39–3.77 Å, Li–Ba 4.2 per nm² at 3.83–3.96 Å", "structure": {"cell_A": [[8.427, 0.0, 0.0], [0.0, 8.427, 0.0], [0.0, 0.0, 53.76]], "symbols": "Ba Ba S S S S S Ba Ba Ti Ti S S S S Ba Ba Ba Ba S S S S S S Ba Ba Ti Ti S S S S Ba Ba Ba Ba S S S S S S Ba Ba Ti Ti S S S S Ba Ba S Li Br Li Br Li Br Li Br Li Br Li Br Li Br Li Br Li Br Li Br Li Br Li Br Li Br Li Br Li Br Li Br Li Br Li Br Li Br Li Br Li Br Li Br Li Br Li Br Li Br Li Br Li Br Li Br Li Br Li Br Li Br Li Br Li Br Li Br Li Br", "substrate_atoms": 54, "positions_from_the_learned_potential_A": [[3.47, 6.87, 6.95], [1.35, 3.05, 7.06], [3.98, 4.1, 6.67], [1.26, 5.57, 8.85], [2.66, 0.92, 8.81], [7.3, 2.8, 9.0], [5.56, 7.11, 9.06], [4.33, 4.19, 10.26], [8.39, 0.0, 10.55], [4.16, 8.4, 10.24], [0.04, 4.24, 10.24], [2.99, 7.15, 11.68], [1.36, 3.02, 11.6], [5.36, 1.31, 11.6], [7.19, 5.41, 11.67], [7.07, 2.85, 13.74], [1.36, 5.57, 13.74], [5.57, 7.07, 13.74], [2.85, 1.36, 13.74], [0.0, 0.0, 13.74], [4.21, 4.21, 13.74], [5.47, 1.26, 15.84], [7.17, 5.47, 15.84], [2.96, 7.17, 15.84], [1.26, 2.96, 15.84], [0.0, 0.0, 17.2], [4.21, 4.21, 17.2], [0.0, 4.21, 17.2], [4.21, 0.0, 17.2], [7.17, 2.96, 18.56], [5.47, 7.17, 18.56], [1.26, 5.47, 18.56], [2.96, 1.26, 18.56], [2.85, 7.07, 20.67], [5.57, 1.36, 20.67], [1.36, 2.85, 20.67], [7.07, 5.57, 20.67], [4.21, 4.21, 20.67], [0.0, 0.0, 20.67], [1.33, 5.39, 22.74], [3.02, 1.28, 22.7], [7.18, 3.01, 22.72], [5.38, 7.12, 22.75], [4.32, 4.22, 24.18], [8.38, 0.02, 23.91], [4.18, 8.42, 24.15], [0.03, 4.2, 24.16], [2.65, 7.44, 25.51], [1.22, 2.84, 25.51], [5.57, 1.23, 25.37], [7.34, 5.66, 25.4], [1.31, 5.37, 27.43], [3.31, 1.44, 27.43], [4.06, 4.28, 27.3], [5.23, 4.63, 46.84], [2.7, 5.47, 47.09], [2.72, 5.48, 44.36], [5.24, 4.63, 44.27], [3.55, 8.0, 41.55], [2.71, 5.48, 41.55], [2.71, 5.48, 38.78], [3.55, 8.0, 38.78], [3.55, 8.0, 36.02], [2.71, 5.48, 36.02], [2.77, 5.45, 33.32], [3.54, 8.03, 33.3], [3.64, 7.92, 30.81], [2.64, 5.52, 30.58], [6.92, 1.26, 46.84], [4.39, 2.1, 47.09], [4.41, 2.11, 44.36], [6.93, 1.26, 44.27], [5.24, 4.63, 41.55], [4.39, 2.11, 41.55], [4.39, 2.11, 38.78], [5.24, 4.63, 38.78], [5.24, 4.63, 36.02], [4.39, 2.11, 36.02], [4.45, 2.17, 33.27], [5.26, 4.65, 33.24], [5.02, 4.71, 29.33], [4.38, 2.09, 30.51], [1.86, 2.95, 46.84], [7.76, 3.79, 47.09], [7.78, 3.79, 44.36], [1.87, 2.95, 44.27], [0.18, 6.32, 41.55], [7.76, 3.79, 41.55], [7.76, 3.79, 38.78], [0.18, 6.32, 38.78], [0.18, 6.32, 36.02], [7.76, 3.79, 36.02], [7.7, 3.79, 33.43], [0.16, 6.32, 33.27], [8.41, 6.34, 30.79], [7.89, 3.8, 29.99], [3.55, 8.01, 46.84], [1.02, 0.42, 47.09], [1.04, 0.42, 44.36], [3.56, 8.0, 44.27], [1.86, 2.95, 41.55], [1.02, 0.42, 41.55], [1.02, 0.42, 38.78], [1.86, 2.95, 38.78], [1.86, 2.95, 36.02], [1.02, 0.42, 36.02], [1.01, 0.42, 33.47], [1.82, 2.93, 33.27], [1.83, 2.99, 30.76], [1.11, 0.36, 29.94], [0.18, 6.32, 46.84], [6.08, 7.16, 47.09], [6.09, 7.17, 44.36], [0.19, 6.32, 44.27], [6.92, 1.26, 41.55], [6.08, 7.16, 41.55], [6.08, 7.16, 38.78], [6.92, 1.26, 38.78], [6.92, 1.26, 36.02], [6.08, 7.16, 36.02], [6.06, 7.13, 33.39], [6.97, 1.24, 33.09], [6.94, 1.29, 30.41], [6.06, 7.21, 30.12]], "relaxed_positions_A": [[3.47, 6.87, 6.95], [1.35, 3.05, 7.06], [3.98, 4.1, 6.67], [1.26, 5.57, 8.85], [2.66, 0.92, 8.81], [7.3, 2.8, 9.0], [5.56, 7.11, 9.06], [4.33, 4.19, 10.26], [8.39, 0.0, 10.55], [4.16, 8.4, 10.24], [0.04, 4.24, 10.24], [2.99, 7.15, 11.68], [1.36, 3.02, 11.6], [5.36, 1.31, 11.6], [7.19, 5.41, 11.67], [7.07, 2.85, 13.74], [1.36, 5.57, 13.74], [5.57, 7.07, 13.74], [2.85, 1.36, 13.74], [0.0, 0.0, 13.74], [4.21, 4.21, 13.74], [5.47, 1.26, 15.84], [7.17, 5.47, 15.84], [2.96, 7.17, 15.84], [1.26, 2.96, 15.84], [0.0, 0.0, 17.2], [4.21, 4.21, 17.2], [0.0, 4.21, 17.2], [4.21, 0.0, 17.2], [7.17, 2.96, 18.56], [5.47, 7.17, 18.56], [1.26, 5.47, 18.56], [2.96, 1.26, 18.56], [2.85, 7.07, 20.67], [5.57, 1.36, 20.67], [1.36, 2.85, 20.67], [7.07, 5.57, 20.67], [4.21, 4.21, 20.67], [0.0, 0.0, 20.67], [1.34, 5.39, 22.82], [3.01, 1.28, 22.75], [7.17, 3.02, 22.75], [5.37, 7.1, 22.79], [4.33, 4.17, 24.08], [8.38, 0.01, 23.87], [4.17, 8.42, 24.17], [0.01, 4.2, 24.2], [2.63, 7.49, 25.57], [1.2, 2.84, 25.58], [5.56, 1.25, 25.38], [7.32, 5.65, 25.45], [1.34, 5.4, 27.35], [3.32, 1.49, 27.39], [4.06, 4.31, 27.37], [5.21, 4.67, 46.89], [2.68, 5.51, 47.14], [2.7, 5.51, 44.41], [5.22, 4.66, 44.32], [3.53, 8.04, 41.6], [2.69, 5.51, 41.6], [2.69, 5.51, 38.84], [3.53, 8.04, 38.84], [3.53, 8.04, 36.07], [2.69, 5.51, 36.07], [2.74, 5.49, 33.26], [3.52, 8.05, 33.37], [3.58, 7.99, 30.84], [2.61, 5.58, 30.62], [6.9, 1.3, 46.89], [4.37, 2.13, 47.14], [4.39, 2.14, 44.41], [6.91, 1.29, 44.32], [5.21, 4.67, 41.6], [4.37, 2.14, 41.6], [4.37, 2.14, 38.84], [5.21, 4.67, 38.84], [5.21, 4.67, 36.07], [4.37, 2.14, 36.07], [4.41, 2.19, 33.22], [5.23, 4.66, 33.34], [5.3, 4.83, 29.17], [4.37, 2.06, 30.56], [1.84, 2.98, 46.89], [7.74, 3.82, 47.14], [7.76, 3.83, 44.41], [1.85, 2.98, 44.32], [0.16, 6.35, 41.6], [7.74, 3.82, 41.6], [7.74, 3.82, 38.84], [0.16, 6.35, 38.84], [0.16, 6.35, 36.07], [7.74, 3.82, 36.07], [7.68, 3.83, 33.21], [0.14, 6.37, 33.34], [8.53, 6.39, 30.83], [7.83, 3.86, 30.2], [3.53, 8.04, 46.89], [1.0, 0.45, 47.14], [1.02, 0.46, 44.41], [3.54, 8.03, 44.32], [1.84, 2.98, 41.6], [1.0, 0.45, 41.6], [1.0, 0.45, 38.84], [1.84, 2.98, 38.84], [1.84, 2.98, 36.07], [1.0, 0.45, 36.07], [1.0, 0.46, 33.41], [1.81, 2.97, 33.3], [1.9, 3.05, 30.74], [1.07, 0.45, 30.13], [0.16, 6.35, 46.89], [6.05, 7.19, 47.14], [6.07, 7.2, 44.41], [0.16, 6.35, 44.32], [6.9, 1.29, 41.6], [6.06, 7.19, 41.6], [6.06, 7.19, 38.84], [6.9, 1.29, 38.84], [6.9, 1.29, 36.07], [6.06, 7.19, 36.07], [6.03, 7.14, 33.15], [6.95, 1.28, 33.21], [6.95, 1.32, 30.52], [6.08, 7.2, 30.37]], "largest_force_eV_per_A": 0.043}, "notes_on_the_results": {"warnings": ["Ba₃TiS₅'s bare levels, and so the dipole, are those of its partly filled plane, and may be far from a real surface's. So may the line-up, where the crystals hardly bond.", "The joined cell has rearranged, moving an atom of Li in LiBr by 1.4 Å, and another search could end elsewhere."]}, "run_times": ["structure search with the learned potential PET-MAD and D3 (124 atoms): 120 s on 16 vCPUs (Intel Xeon).", "r²SCAN+rVV10 potentials and edges of a bulk crystal in our DFT code, 2 runs (2 to 18 atoms): 5 to 9 s each on 16 vCPUs (AMD EPYC).", "HSE06 band edges of a bulk crystal in our DFT code, 2 runs (2 to 18 atoms): 5 to 25 s each on 16 vCPUs (AMD EPYC, Intel Xeon).", "r²SCAN+rVV10 relaxation of a slab in our DFT code, 3 runs (54 to 124 atoms): 28 to 277 s each on 16 vCPUs (AMD EPYC).", "r²SCAN+rVV10 single point of a slab in our DFT code, 3 runs (54 to 124 atoms): 46 to 178 s each on 16 vCPUs (AMD EPYC)."]}